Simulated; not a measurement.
{"property": "binding of a point defect to a dislocation", "host": "Ta", "host_structure": "bcc", "dislocation": "1/2⟨111⟩ edge dislocation", "burgers_vector": "1/2⟨111⟩, 2.84 Å long", "line": "⟨112⟩", "glide_plane": "{110}", "defect": "In in place of Ta", "series": ["Substitutes for Ta, and its vacancy, at the 1/2⟨111⟩ edge dislocation in Ta, by defect", "In in place of Ta at the dislocations of Ta, by dislocation", "Substitutional In at the 1/2⟨111⟩ edge dislocation in bcc elements, by host"], "definition": "The defect's energy in the perfect crystal less that at its best place found at the core, each over the same cell without it, so that a positive value means attraction. The defect is defined by the atoms added and removed, and may take any shape.", "cell": "A periodic cell of 414 atoms, 8.0 Å long along the line, has two straight dislocations of opposite sign. Each lies 20 Å from the nearest other, and the cell was strained to cancel its mean normal stresses across the line, which leaves shear stresses of up to 0.3 GPa. One dislocation takes the defect.", "method": "Plane-wave PAW DFT in our DFT code, at 0 K, with no vibrations or spin–orbit coupling. Every run has a cutoff of 330 eV (the middle of its fade, and below the program's default for many elements), with our DFT code's larger frozen core for Ta, and Gaussian smearing of 0.25 eV. PBEsol relaxed the structures, at its own lattice. The values in r²SCAN and RPBE are single points on those, scaled to each one's own volume. Each supercell's energy follows our DFT code's search for lower electronic states, magnetic ones included. The reference is a perfect supercell of 216 atoms with the same length along the line. Forces are under 0.02 eV/Å, with the atoms over 11 Å across the line from the defect held, on a 1×1×2 k-mesh that is shifted by a quarter step. Half-shifted meshes of 2×2×8 and 3×3×8 in the two cells, run from the same moments with no new search, change PBEsol's binding by -0.07 eV, which is added to each method's value. They also decide between places within 0.08 eV.", "search": "At the core the learned potential PET-MAD made 47 relaxations, from unlike sites and from random leaps. DFT relaxed 6 structures: the lowest of those and some sites picked for their strain or bonding. The perfect crystal was searched likewise, with 1 in DFT.", "known_errors": "This kind of calculation narrowly missed its check against measurements. r²SCAN gave 9 of 13 bindings within a factor of 1.5 (median error 18%), while H in Al, N in Fe, O in Ta and Ag in Al were 36 to 70% too weak. Differences between like cases had 13 of 16 signs right, but a median error of 53%, where 50% was allowed. That covers only the hosts Al, Fe, Ni, Cu, Ag, Ta and W. In a test with embedded-atom potentials, this cell bound a vacancy 8% more strongly in W and 2% more strongly in Fe than a cell over twice as wide. In 5 DFT repeats, a line at least half as long again changed the binding by 0.015 eV (3%) on average. In 11 random cases, a search twice as wide and from another seed changed none by over 0.03 eV (3%). On nine bindings in Al, Cu, Mo and W, eight of them in smaller cells, r²SCAN in VASP differed by 0.012 eV (2%) on average, and by at most 0.035 eV (9%). On 27 in Al, Nb and Ta it differed by 0.029 eV (4%) on average, and most for Fe, whose moments differed too: by 0.12 eV (14%) in Ta, and by 0.23 eV in Nb, where our DFT code found no binding. In 58 tests of r²SCAN, PBEsol and RPBE on small cells, these settings gave forces within 0.5% of those at 600 eV with the default cores.", "binding_energy_eV": {"PBEsol": 0.2, "r²SCAN": 0.13, "RPBE": 0.2}, "agreement": "All find attraction. They span 0.07 eV, or 40% of their mean size.", "by_place": {"about": "PBEsol's binding at each unlike place that it relaxed, on the relaxations' mesh, plus the finer meshes' change of the best place's binding. So the other rows can be 0.1 eV off.", "columns": ["x from the core's middle (Å)", "y", "the clean site's volume (% over the crystal's)", "nearest atoms", "binding (eV)"], "rows": [[0.5, 1.8, 11.5, "14 Ta at 2.88–3.52 Å", 0.2], [-14.5, 0.0, -0.3, "14 Ta at 2.91–3.30 Å", -0.05, "between the dislocations"], [0.0, -0.8, -2.7, "12 Ta at 2.69–3.20 Å", -0.06], [-0.9, -0.8, -3.2, "12 Ta at 2.69–3.24 Å", -0.07], [-1.8, -0.7, -3.3, "12 Ta at 2.69–3.30 Å", -0.09], [0.0, -3.1, -3.8, "14 Ta at 2.79–3.39 Å", -0.3]]}, "structures_in_PBEsol": {"about": "Of the main states. Atoms are given in Å from the guest, with z along the line, and at the core y normal to {110}. The crystal's nearest neighbours are 2.84 Å apart. A Löwdin charge depends on its basis, and suits only a comparison of the two places.", "clean_core": {"atoms_unlike_the_crystal's_by_common_neighbour_analysis_in_8.04_ang_of_line": {"other": 13}}, "at_the_core": {"ang_from_the_core's_middle": 1.9, "side": "away from the extra half-plane (stretched)", "clean_site's_Voronoi_volume_percent_over_the_crystal's": 11.5, "nearest_atoms": "14 Ta at 2.88–3.52 Å", "ang_off_its_site": 0.08, "host_atoms_that_moved_over_0.3_bonds": 0, "Lowdin_charge_e": -0.76, "moment_added_to_the_cell_muB": 0.0, "atoms": ["In 0.00 0.00 0.00", "Ta 1.03 2.31 -1.38", "Ta -1.05 2.29 1.39", "Ta 0.39 -2.49 1.44", "Ta -0.50 -2.50 -1.40", "Ta -1.20 -0.06 -2.79", "Ta 1.17 -0.05 2.81", "Ta 3.27 0.04 0.07", "Ta 1.99 2.24 1.36", "Ta -2.02 2.22 -1.35", "Ta -3.30 0.00 -0.06", "Ta 2.19 0.00 -2.60", "Ta 2.10 -2.45 -1.12", "Ta -2.22 -0.03 2.61", "Ta -2.21 -2.49 1.14", "Ta 2.97 -2.40 1.54", "Ta -3.08 -2.44 -1.53"]}, "in_the_perfect_crystal": {"nearest_atoms": "14 Ta at 2.92–3.29 Å", "ang_off_its_site": 0.0, "host_atoms_that_moved_over_0.3_bonds": 0, "Lowdin_charge_e": -0.75, "moment_added_to_the_cell_muB": 0.0, "atoms": ["In 0.00 0.00 0.00", "Ta -2.92 0.01 0.00", "Ta 2.93 -0.01 0.00", "Ta -0.97 2.39 1.37", "Ta 0.97 -2.39 -1.37", "Ta 0.97 2.40 -1.38", "Ta -0.97 -2.40 1.38", "Ta -0.98 0.00 -2.77", "Ta 0.98 0.00 2.77", "Ta -1.90 0.00 2.65", "Ta 1.90 0.00 -2.65", "Ta -1.90 -2.32 -1.34", "Ta 1.90 2.32 1.34", "Ta -1.90 2.33 -1.34", "Ta 1.90 -2.33 1.34"]}}, "run_times": ["PBEsol relaxation of the host alone in the dipole's cell, with a search for lower electronic states, in our DFT code (414 atoms): 88 s on one H200.", "a search of a defect's sites and shapes, with the learned potential PET-MAD, 2 runs (216 to 414 atoms): 59 to 167 s each on 16 vCPUs (AMD EPYC).", "PBEsol relaxation of the defect in the dipole's cell, with a search for lower electronic states, in our DFT code, 6 runs (414 atoms): 81 to 86 s each on one H100.", "PBEsol single point of the host alone in the dipole's cell, on a finer mesh, in our DFT code (414 atoms): 34 s on one H100.", "PBEsol single point of the defect in the dipole's cell, on a finer mesh, in our DFT code (414 atoms): 33 s on one H100.", "r²SCAN single point of the defect in the dipole's cell, with a search for lower electronic states, in our DFT code (414 atoms): 123 s on one H100.", "r²SCAN single point of the host alone in the dipole's cell, with a search for lower electronic states, in our DFT code (414 atoms): 118 s on one H100.", "RPBE single point of the defect in the dipole's cell, with a search for lower electronic states, in our DFT code (414 atoms): 70 s on one H100.", "RPBE single point of the host alone in the dipole's cell, with a search for lower electronic states, in our DFT code (414 atoms): 64 s on one H200.", "PBEsol relaxation of the host alone in the perfect supercell, with a search for lower electronic states, in our DFT code (216 atoms): 687 s on 16 vCPUs (AMD EPYC).", "PBEsol relaxation of the defect in the perfect supercell, with a search for lower electronic states, in our DFT code (216 atoms): 28 s on one H100.", "PBEsol single point of the host alone in the perfect supercell, on a finer mesh, in our DFT code (216 atoms): 20 s on one H200.", "PBEsol single point of the defect in the perfect supercell, on a finer mesh, in our DFT code (216 atoms): 21 s on one H100.", "r²SCAN single point of the defect in the perfect supercell, with a search for lower electronic states, in our DFT code (216 atoms): 42 s on one H100.", "r²SCAN single point of the host alone in the perfect supercell, with a search for lower electronic states, in our DFT code (216 atoms): 1,145 s on 16 vCPUs (AMD EPYC).", "RPBE single point of the defect in the perfect supercell, with a search for lower electronic states, in our DFT code (216 atoms): 26 s on one H100.", "RPBE single point of the host alone in the perfect supercell, with a search for lower electronic states, in our DFT code (216 atoms): 814 s on 16 vCPUs (AMD EPYC)."]}